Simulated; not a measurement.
{"material": "P6₃/mmc MnAs(10-10) on P2₁/c SrNb₂O₆(010)", "family": "metals on semiconductors and insulators", "design": {"substrate": "SrNb2O6", "film": "MnAs", "fit": 1}, "method": "One abrupt interface between two stoichiometric slabs in vacuum, at 0 K, with the film strained to the substrate. Indices are on the axes of each space group's standard setting. Each crystal was relaxed beforehand in r²SCAN+rVV10 in VASP. The learned potential PET-MAD ranked its faces and endings, and with D3 chose the arrangement, and but for magnetic metals and some other magnets set the film's thinning and inner displacements and each slab's far face, which DFT holds as they are. r²SCAN+rVV10 in our DFT code (PAW, 480 eV, dipole correction) relaxed up to 6 Å on each side of the interface, and the same atoms of each slab alone, for up to three pairs of endings. The values are those of the pair with the highest work of separation less the cost of its two cuts, which is the potential's less what the bare slabs gain in DFT. Band edges are those of the unstrained bulk crystals in HSE06, plus any spin–orbit shift from r²SCAN in VASP, lined up by the atoms' potentials in each slab's middle, and followed to the interface along any field there.", "check_against_measurements": {"summary": "The barriers were compared with published measurements on 249 pairs, whatever face was measured and with a pair's two barriers related by its measured gap, and were 0.45 eV off for electrons and 0.53 for holes (root mean square), with the largest misses on wide gaps. Their differences between two substrates under one metal beat predicting none, though for electrons only narrowly without the gaps of over 5 eV, but those between two metals on one substrate didn't: they were 0.44 eV off against 0.38, though 70% of those measured at 0.2 eV or more had the right sign. The works were compared with those of 62 pairs, mostly from liquid drops on ceramics or glass and then raised by 28% (the median by which the solid metals' calculated surface energies exceed their liquids' measured surface tensions), and were 0.76 J/m² too high on average, most of all on nitrides, SiC and diamond, and their differences were worse than predicting none (1.04 against 0.54 J/m²). The dipole is unchecked. Where two metals' barriers were calculated to differ by 0.65 eV or more, the measured difference was typically a third of that, so a ranking of metals is the calculation's, and may not hold in real contacts. The 25 electron barriers that were calculated at 0.6 eV or less, with 1.5 eV or more for holes, were 0.5 eV too low on average. About a fifth of the library was added after this comparison: most of its magnets, ordered alloys and semimetals, every crystal of over 24 atoms, and those with Pr, Nd or a noble gas. Eleven electron barriers with those metals, seven of them Cr's, were then 0.77 eV off, or 0.43 without Cr on BN, which was 2.2 eV too low. Three more were stopped unfinished.", "properties": {"electron barrier": {"bar": "missed, with an error in a change of substrate of 0.63 eV, against a bar of 0.40 and 1.31 for predicting no change", "least_change_taken_as_resolved": "0.65 eV"}, "hole barrier": {"bar": "missed, with an error in a change of substrate of 0.80 eV, against a bar of 0.40 and 1.71 for predicting no change", "least_change_taken_as_resolved": "0.8 eV"}}, "failed": {"a barrier's change between two metals on one substrate": "an error of 0.44 eV, against a bar of 0.40 and 0.38 for predicting no change", "work of separation": "an error in a change of 1.04 J/m², against a bar of 0.45 and 0.54 for predicting no change"}}, "known_limit": "Against measurements of liquid metals on crystals with a gap, this method's works of separation did worse than predicting no change. They are those of ideal, clean faces, and can be many times the measured ones, above all on diamond, SiC and nitrides.", "warnings": ["r²SCAN often makes a magnetic metal's moments too large, as it may MnAs's.", "Only those faces of SrNb₂O₆ that have small cells were tried, so it may have one of lower energy.", "Nothing tests how far the two crystals would react in time, or whether this interface could be grown. Other faces, endings or oxygen contents can give very different values."], "caution": "Some of these results are doubtful; see the notes after them.", "substrate": {"formula": "SrNb2O6", "space_group": "P2_1/c", "lattice_lengths_A": [7.688, 5.586, 11.003], "face": "(010)", "cells_in_the_ending": 1, "outer_planes_before_relaxing": "O₂, O₃ at 0.4 Å, SrNb₂O at 1.0 Å, SrNb₂O at 1.4 Å", "on_the_relaxed_bare_face": "each element's outermost atom lies at a depth of 0.0 Å for O, 1.0 Å for Nb and 1.2 Å for Sr", "hse06_gap_eV": 4.51, "r2scan_rvv10_gap_without_spin_orbit_coupling_eV": 3.51, "spin_orbit_coupling_included": true, "bare_ionisation_energy_eV": 7.73, "bare_electron_affinity_eV": 3.22}, "film": {"formula": "MnAs", "space_group": "P6_3/mmc", "lattice_lengths_A": [3.736, 3.736, 5.686], "face": "(10-10)", "cells_in_the_ending": 1, "outer_planes_before_relaxing": "As, Mn₂ at 1.1 Å, As at 2.2 Å", "on_the_relaxed_bare_face": "each element's outermost atom lies at a depth of 0.0 Å for As and 1.1 Å for Mn", "note": "The lattice lengths are the unstrained crystal's, and the bare levels the strained film's.", "bare_work_function_eV": 4.91}, "fit": "4 cells of MnAs(10-10) on 1 of SrNb₂O₆(010), with [1-210] along [100], in 84.6 Å² and 190 atoms; the film is strained by +2.9% and −3.3% in the plane and +0.2% along its normal", "values": {"electron_barrier_eV": 0.85, "hole_barrier_eV": 3.66, "work_of_separation_J_per_m2": 0.55, "shortest_distance_across_A": 1.9, "interface_dipole_eV": 0.84}, "standard_errors": {}, "definitions": {"electron_barrier_eV": "The substrate's conduction edge less the Fermi level.", "hole_barrier_eV": "The Fermi level less the substrate's valence edge.", "work_of_separation_J_per_m2": "The energy to part the interface into two relaxed slabs, with the film still strained.", "shortest_distance_across_A": "The shortest distance between an atom of the substrate and one of the film.", "interface_dipole_eV": "How far joining raises the film's levels against the substrate's, from where a common vacuum level puts them."}, "search": ["the learned potential PET-MAD, with D3's dispersion, relaxed 32 placings, and has a work of separation of 1.59 J/m² for this one", "SrNb₂O₆ ends, before relaxing and in one cell of its face, in O₂, O₃ at 0.4 Å, SrNb₂O at 1.0 Å, SrNb₂O at 1.4 Å", "MnAs ends, before relaxing and in one cell of its face, in As, Mn₂ at 1.1 Å, As at 2.2 Å", "the potential has no spin, and was given V in place of Mn", "in the search, magnetic MnAs kept its bulk's structure throughout"], "other_endings": [], "bonding": "shortest distance across 1.90 Å (As–O, the film's atom first); contacts within 1.17 times their covalent radii and 0.7 Å of both atoms' shortest: As–O 1.2 per nm² at 1.90 Å, Mn–O 8.3 per nm² at 2.03–2.38 Å, As–Nb 2.4 per nm² at 2.69 Å, Mn–Nb 1.2 per nm² at 2.98 Å, As–Sr 2.4 per nm² at 3.02–3.08 Å", "magnetism": ["bulk MnAs is ferromagnetic, with 3.8 µB on Mn and 3.6 µB for each formula unit, which came lowest from 6 collinear starts in VASP's r²SCAN before it was relaxed, by 61 meV for each magnetic atom; longer and non-collinear orders weren't tried, and the real crystal's may differ", "in our DFT code's spheres, which differ from VASP's, its magnetic atoms nearest the interface have 3.4 to 3.7 µB on Mn, against 3.8 µB on Mn at the bare face; inside the slab they have 3.6 µB on Mn", "with spins started as in the bulk, the joined cell has 117.1 µB, and its parts 117.0"], "moments_of_the_structures_atoms_bohr_magnetons": [0.0, 0.0, 0.0, 0.0, 0.0, -0.0, -0.0, 0.0, -0.0, -0.0, 0.0, -0.0, -0.0, 0.0, 0.0, 0.0, -0.0, -0.0, 0.0, 0.0, 0.0, 0.0, 0.0, -0.0, 0.0, 0.0, -0.0, -0.0, 0.0, -0.0, -0.0, 0.0, 0.0, 0.0, 0.0, 0.0, 0.0, 0.0, 0.0, 0.0, 0.0, -0.0, 0.0, 0.0, 0.0, 0.0, 0.0, 0.0, -0.0, 0.0, 0.0, 0.0, 0.0, 0.0, 0.0, 0.0, -0.0, 0.0, 0.0, 0.0, 0.0, 0.0, 0.0, 0.0, -0.0, 0.0, 0.0, 0.0, 0.0, -0.0, -0.0, -0.0, 0.0, 0.0, 0.0, 0.0, 0.0, 0.0, 0.0, 0.0, 0.0, 0.0, 0.0, 0.0, 0.0, 0.0, 0.0, -0.0, 0.0, 0.0, 0.0, 0.0, 0.0, 0.0, 0.0, 0.0, 0.0, -0.0, 0.0, 0.0, -0.0, 0.0, 0.0, 0.0, 0.0, -0.0, 0.0, 0.0, 0.01, 0.01, 0.0, -0.0, -0.0, -0.0, 0.01, 0.0, 0.01, 0.02, -0.01, 0.02, -0.0, 0.06, 0.06, 0.0, 0.06, 0.06, -0.27, 3.83, 3.83, -0.17, -0.18, 3.62, 3.63, -0.17, -0.17, 3.55, 3.62, -0.16, -0.18, 3.36, 3.51, -0.03, -0.26, 3.83, 3.83, -0.17, -0.19, 3.62, 3.62, -0.16, -0.16, 3.67, 3.66, -0.21, -0.17, 3.44, 3.72, -0.16, -0.27, 3.83, 3.83, -0.17, -0.18, 3.62, 3.63, -0.17, -0.17, 3.59, 3.6, -0.16, -0.16, 3.36, 3.5, -0.02, -0.26, 3.83, 3.83, -0.17, -0.19, 3.62, 3.62, -0.16, -0.16, 3.68, 3.67, -0.21, -0.19, 3.46, 3.71, -0.17], "structure": {"cell_A": [[7.688, 0.0, 0.0], [0.068, 11.002, 0.0], [0.0, 0.0, 46.08]], "symbols": "O O O O O Sr Nb O Nb Nb O Nb Sr O O O O O O O O O O Sr Nb O Nb Nb O Nb Sr O O O O O O O O O O Sr Nb O Nb Nb O Nb Sr O O O O O O O O O O Sr Nb O Nb Nb O Nb Sr O O O O O O O O O O Sr Nb O Nb Nb O Nb Sr O O O O O O O O O O Sr Nb O Nb Nb O Nb Sr O O O O O O O O O O Sr Nb O Nb Nb O Nb Sr O O O O O As Mn Mn As As Mn Mn As As Mn Mn As As Mn Mn As As Mn Mn As As Mn Mn As As Mn Mn As As Mn Mn As As Mn Mn As As Mn Mn As As Mn Mn As As Mn Mn As As Mn Mn As As Mn Mn As As Mn Mn As As Mn Mn As", "substrate_atoms": 126, "positions_from_the_learned_potential_A": [[3.73, 0.2, 7.14], [0.1, 0.2, 7.14], [5.83, 9.2, 7.49], [3.61, 3.3, 7.57], [0.25, 3.3, 7.59], [5.8, 6.05, 8.36], [4.01, 9.54, 8.14], [5.77, 1.58, 8.47], [7.74, 9.54, 8.14], [0.03, 1.71, 8.36], [1.99, 9.26, 8.03], [3.83, 1.71, 8.35], [1.95, 4.87, 8.6], [7.53, 7.68, 8.93], [4.09, 7.69, 8.93], [1.93, 1.41, 8.95], [7.54, 10.48, 9.66], [4.18, 10.47, 9.66], [4.13, 5.15, 9.82], [7.46, 5.14, 9.83], [1.95, 6.83, 10.32], [4.1, 2.29, 10.35], [7.47, 2.27, 10.36], [2.0, 10.73, 10.92], [3.75, 7.1, 10.85], [1.95, 3.94, 10.94], [7.73, 7.11, 10.87], [0.08, 3.9, 11.25], [5.8, 7.09, 11.04], [4.01, 3.91, 11.28], [5.78, 0.52, 11.24], [0.44, 8.68, 11.84], [3.5, 8.67, 11.86], [5.8, 4.04, 11.87], [0.26, 5.81, 12.29], [3.66, 5.8, 12.29], [3.59, 0.29, 12.65], [0.27, 0.29, 12.66], [5.84, 9.58, 13.08], [3.47, 3.17, 13.09], [0.4, 3.18, 13.12], [5.8, 5.93, 13.68], [4.08, 9.43, 13.69], [5.76, 1.62, 13.69], [0.15, 9.42, 13.72], [7.61, 1.59, 14.03], [1.99, 9.39, 14.06], [3.68, 1.57, 14.07], [1.95, 5.08, 14.08], [7.36, 7.82, 14.63], [4.29, 7.83, 14.66], [1.91, 1.42, 14.67], [7.49, 10.72, 15.1], [4.17, 10.72, 15.11], [4.14, 5.22, 15.44], [7.46, 5.21, 15.45], [1.95, 6.92, 15.88], [4.26, 2.33, 15.89], [7.33, 2.32, 15.92], [1.99, 10.58, 16.47], [3.71, 7.07, 16.48], [1.96, 3.88, 16.49], [7.64, 7.09, 16.52], [0.11, 3.91, 16.82], [5.8, 7.12, 16.86], [4.04, 3.93, 16.86], [5.77, 0.42, 16.87], [0.43, 8.68, 17.43], [3.5, 8.67, 17.46], [5.81, 4.08, 17.47], [0.3, 5.79, 17.89], [3.62, 5.79, 17.9], [3.59, 0.29, 18.24], [0.27, 0.29, 18.24], [5.84, 9.58, 18.67], [3.47, 3.17, 18.68], [0.4, 3.18, 18.71], [5.8, 5.93, 19.27], [4.08, 9.43, 19.27], [5.76, 1.62, 19.28], [0.15, 9.42, 19.31], [7.61, 1.59, 19.62], [1.99, 9.39, 19.65], [3.68, 1.57, 19.66], [1.95, 5.08, 19.66], [7.36, 7.82, 20.22], [4.29, 7.83, 20.25], [1.91, 1.42, 20.26], [7.49, 10.72, 20.69], [4.17, 10.72, 20.69], [4.1, 5.27, 20.96], [7.49, 5.25, 20.98], [1.96, 7.02, 21.5], [4.24, 2.24, 21.53], [7.34, 2.24, 21.56], [1.96, 10.44, 22.43], [3.82, 7.11, 22.04], [1.97, 3.88, 21.94], [7.73, 7.11, 22.04], [0.14, 3.92, 22.32], [5.81, 7.13, 22.31], [4.04, 3.94, 22.34], [5.75, 0.34, 22.33], [0.43, 8.36, 23.42], [3.48, 8.37, 23.41], [5.81, 4.13, 22.85], [0.29, 5.73, 23.41], [3.66, 5.74, 23.42], [4.1, 10.82, 24.14], [7.52, 10.81, 24.14], [5.8, 8.44, 24.72], [3.52, 3.27, 24.16], [0.3, 3.28, 24.2], [5.82, 5.99, 24.51], [4.11, 9.2, 25.36], [5.73, 1.74, 24.6], [7.5, 9.2, 25.36], [7.64, 1.64, 24.91], [1.96, 9.37, 25.32], [3.74, 1.63, 24.9], [1.96, 6.71, 24.87], [0.06, 7.5, 26.58], [3.84, 7.5, 26.59], [1.88, 1.19, 24.57], [7.69, 1.98, 26.75], [3.79, 1.98, 26.74], [3.83, 1.96, 38.94], [5.76, 3.33, 37.86], [5.75, 0.58, 37.86], [7.73, 10.21, 36.78], [5.76, 1.96, 35.7], [3.84, 3.33, 34.62], [3.83, 0.58, 34.62], [5.81, 10.21, 33.54], [3.83, 1.96, 32.46], [5.76, 3.33, 31.38], [5.75, 0.58, 31.38], [7.73, 10.21, 30.3], [5.76, 1.96, 29.22], [3.84, 3.33, 28.14], [3.83, 0.58, 28.14], [5.81, 10.21, 27.05], [3.87, 7.46, 38.94], [5.8, 8.84, 37.86], [5.78, 6.09, 37.86], [7.7, 4.71, 36.78], [5.79, 7.46, 35.7], [3.88, 8.84, 34.62], [3.86, 6.09, 34.62], [5.77, 4.71, 33.54], [3.87, 7.46, 32.46], [5.8, 8.84, 31.38], [5.78, 6.09, 31.38], [7.7, 4.71, 30.3], [5.79, 7.46, 29.22], [3.88, 8.84, 28.14], [3.86, 6.09, 28.14], [5.77, 4.71, 27.05], [7.68, 1.96, 38.94], [1.92, 3.33, 37.86], [1.9, 0.58, 37.86], [3.89, 10.21, 36.78], [1.91, 1.96, 35.7], [7.69, 3.33, 34.62], [7.67, 0.58, 34.62], [1.96, 10.21, 33.54], [7.68, 1.96, 32.46], [1.92, 3.33, 31.38], [1.9, 0.58, 31.38], [3.89, 10.21, 30.3], [1.91, 1.96, 29.22], [7.69, 3.33, 28.14], [7.67, 0.58, 28.14], [1.96, 10.21, 27.05], [7.71, 7.46, 38.94], [1.95, 8.84, 37.86], [1.94, 6.09, 37.86], [3.85, 4.71, 36.78], [1.95, 7.46, 35.7], [7.72, 8.84, 34.62], [7.7, 6.09, 34.62], [1.93, 4.71, 33.54], [7.71, 7.46, 32.46], [1.95, 8.84, 31.38], [1.94, 6.09, 31.38], [3.85, 4.71, 30.3], [1.95, 7.46, 29.22], [7.72, 8.84, 28.14], [7.7, 6.09, 28.14], [1.93, 4.71, 27.05]], "relaxed_positions_A": [[3.73, 0.2, 7.14], [0.1, 0.2, 7.14], [5.83, 9.2, 7.49], [3.61, 3.3, 7.57], [0.25, 3.3, 7.59], [5.8, 6.05, 8.36], [4.01, 9.54, 8.14], [5.77, 1.58, 8.47], [7.74, 9.54, 8.14], [0.03, 1.71, 8.36], [1.99, 9.26, 8.03], [3.83, 1.71, 8.35], [1.95, 4.87, 8.6], [7.53, 7.68, 8.93], [4.09, 7.69, 8.93], [1.93, 1.41, 8.95], [7.54, 10.48, 9.66], [4.18, 10.47, 9.66], [4.13, 5.15, 9.82], [7.46, 5.14, 9.83], [1.95, 6.83, 10.32], [4.1, 2.29, 10.35], [7.47, 2.27, 10.36], [2.0, 10.73, 10.92], [3.75, 7.1, 10.85], [1.95, 3.94, 10.94], [7.73, 7.11, 10.87], [0.08, 3.9, 11.25], [5.8, 7.09, 11.04], [4.01, 3.91, 11.28], [5.78, 0.52, 11.24], [0.44, 8.68, 11.84], [3.5, 8.67, 11.86], [5.8, 4.04, 11.87], [0.26, 5.81, 12.29], [3.66, 5.8, 12.29], [3.59, 0.29, 12.65], [0.27, 0.29, 12.66], [5.84, 9.58, 13.08], [3.47, 3.17, 13.09], [0.4, 3.18, 13.12], [5.8, 5.93, 13.68], [4.08, 9.43, 13.69], [5.76, 1.62, 13.69], [0.15, 9.42, 13.72], [7.61, 1.59, 14.03], [1.99, 9.39, 14.06], [3.68, 1.57, 14.07], [1.95, 5.08, 14.08], [7.36, 7.82, 14.63], [4.29, 7.83, 14.66], [1.91, 1.42, 14.67], [7.49, 10.72, 15.1], [4.17, 10.72, 15.11], [4.14, 5.22, 15.44], [7.46, 5.21, 15.45], [1.95, 6.92, 15.88], [4.26, 2.33, 15.89], [7.33, 2.32, 15.92], [1.99, 10.58, 16.47], [3.71, 7.07, 16.48], [1.96, 3.88, 16.49], [7.64, 7.09, 16.52], [0.11, 3.91, 16.82], [5.8, 7.12, 16.86], [4.04, 3.93, 16.86], [5.77, 0.42, 16.87], [0.43, 8.68, 17.43], [3.5, 8.67, 17.46], [5.81, 4.08, 17.47], [0.3, 5.79, 17.89], [3.62, 5.79, 17.9], [3.59, 0.29, 18.24], [0.27, 0.29, 18.24], [5.84, 9.58, 18.67], [3.47, 3.17, 18.68], [0.4, 3.18, 18.71], [5.8, 5.93, 19.27], [4.08, 9.43, 19.27], [5.76, 1.62, 19.28], [0.15, 9.42, 19.31], [7.61, 1.59, 19.62], [1.99, 9.39, 19.65], [3.68, 1.57, 19.66], [1.95, 5.08, 19.66], [7.36, 7.82, 20.22], [4.29, 7.83, 20.25], [1.91, 1.42, 20.26], [7.49, 10.72, 20.69], [4.17, 10.72, 20.69], [4.09, 5.24, 20.97], [7.5, 5.22, 20.98], [1.95, 6.96, 21.45], [4.25, 2.26, 21.51], [7.33, 2.26, 21.55], [1.95, 10.51, 22.5], [3.77, 7.07, 22.02], [1.96, 3.85, 21.97], [7.68, 7.07, 22.04], [0.14, 3.91, 22.36], [5.8, 7.07, 22.28], [4.03, 3.93, 22.39], [5.75, 0.36, 22.38], [0.48, 8.41, 23.3], [3.41, 8.43, 23.3], [5.81, 4.14, 22.88], [0.27, 5.75, 23.43], [3.66, 5.76, 23.43], [4.04, 10.87, 24.14], [7.56, 10.86, 24.15], [5.8, 8.53, 24.37], [3.54, 3.34, 24.22], [0.26, 3.34, 24.26], [5.81, 5.95, 24.67], [4.16, 9.14, 25.18], [5.73, 1.75, 24.6], [7.44, 9.13, 25.18], [7.65, 1.68, 24.99], [1.95, 9.32, 25.38], [3.75, 1.67, 24.98], [1.95, 6.63, 24.94], [-0.07, 7.48, 26.18], [3.96, 7.5, 26.19], [1.88, 1.26, 24.59], [7.72, 1.87, 26.81], [3.75, 1.86, 26.8], [3.82, 1.86, 39.01], [5.75, 3.24, 37.93], [5.74, 0.49, 37.93], [7.72, 10.11, 36.85], [5.74, 1.86, 35.77], [3.83, 3.24, 34.69], [3.81, 0.49, 34.69], [5.8, 10.11, 33.61], [3.82, 1.86, 32.53], [5.75, 3.25, 31.5], [5.73, 0.48, 31.46], [7.71, 10.09, 30.38], [5.74, 1.92, 29.37], [3.78, 3.24, 28.29], [3.84, 0.46, 28.27], [5.8, 10.16, 27.04], [3.86, 7.36, 39.01], [5.79, 8.74, 37.93], [5.77, 5.99, 37.93], [7.68, 4.61, 36.85], [5.78, 7.36, 35.77], [3.87, 8.74, 34.69], [3.85, 5.99, 34.69], [5.76, 4.61, 33.61], [3.86, 7.36, 32.53], [5.79, 8.73, 31.42], [5.77, 6.0, 31.44], [7.69, 4.63, 30.4], [5.78, 7.33, 29.23], [3.91, 8.7, 28.1], [3.87, 6.01, 28.09], [5.76, 4.52, 27.33], [7.67, 1.86, 39.01], [1.91, 3.24, 37.93], [1.89, 0.49, 37.93], [3.87, 10.11, 36.85], [1.9, 1.86, 35.77], [7.68, 3.24, 34.69], [7.66, 0.49, 34.69], [1.95, 10.11, 33.61], [7.67, 1.86, 32.53], [1.9, 3.24, 31.5], [1.9, 0.47, 31.48], [3.87, 10.08, 30.38], [1.9, 1.84, 29.38], [7.72, 3.25, 28.29], [7.63, 0.46, 28.27], [1.95, 10.0, 27.16], [7.7, 7.36, 39.01], [1.94, 8.74, 37.93], [1.93, 5.99, 37.93], [3.84, 4.61, 36.85], [1.93, 7.36, 35.77], [7.71, 8.74, 34.69], [7.69, 5.99, 34.69], [1.92, 4.61, 33.61], [7.7, 7.36, 32.53], [1.94, 8.72, 31.41], [1.93, 5.99, 31.44], [3.84, 4.62, 30.4], [1.93, 7.34, 29.18], [7.67, 8.71, 28.12], [7.66, 6.02, 28.06], [1.92, 4.61, 27.26]], "largest_force_eV_per_A": 0.078}, "notes_on_the_results": {"warnings": ["The joined cell has rearranged, moving an atom of O in SrNb₂O₆ by 2.2 Å, and another search could end elsewhere.", "The crystals have begun to react or mix, and the values include that. These atoms have lost at least half of their shortest bonds to their own crystal, and are bonded to the other: 2 O of SrNb₂O₆ (from Nb to Mn)."]}, "run_times": ["structure search with the learned potential PET-MAD and D3 (190 atoms): 440 s on 16 vCPUs (Intel Xeon).", "r²SCAN+rVV10 potentials and edges of a bulk crystal in our DFT code (36 atoms): 17 s on 16 vCPUs (AMD EPYC).", "HSE06 band edges of a bulk crystal in our DFT code (36 atoms): 12 s on 60 vCPUs (AMD EPYC).", "r²SCAN+rVV10 relaxation of a slab in our DFT code, 4 runs (64 to 190 atoms): 90 to 4,123 s each on 16 vCPUs (AMD EPYC).", "r²SCAN+rVV10 single point of a slab in our DFT code (190 atoms): 612 s on 60 vCPUs (AMD EPYC).", "r²SCAN+rVV10 single point of a slab in our DFT code, 2 runs (64 to 126 atoms): 90 to 170 s each on 16 vCPUs (AMD EPYC, Intel Xeon)."]}